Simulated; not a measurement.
{"reaction": "Si(CH3)2(N(CH3)2)2 + C6H5OH → Si(CH3)2(OC6H5)(N(CH3)2) + HN(CH3)2", "site": "C6H5OH stands for a phenolic hydroxyl. The surface is an oxidised carbon mask, or a resist.", "what": "Exchange. It breaks Si–N and H–O, and makes Si–O and H–N.", "about": "In area-selective deposition, unwanted growth often starts at a few sites or flaws of the surface that should stay bare. This is one first reaction at such a site, of a precursor, a fragment of one, an inhibitor, a co-reactant or a by-product. The second reactant is a small molecule that stands for one site of a surface, and its other groups only cap the bonds that would go on into the solid. It's free in the gas, so it lacks the solid's stiffness, crowding and neighbouring sites, and a cap that bends round and binds can set a value or a trend. Each molecule is taken as a monomer, though some dimerise, as many of Al's do. The entropies and rates are those of two free molecules, so they don't give a chance of sticking to a surface. The reaction was listed by rule, so the same pair may react faster in another way, and its molecules may never have been made. A complex may be held by a cap, and needn't be the lowest. Formulas show which atoms were joined at the start, and no multiple bonds.", "method": {"program": "PySCF 2.15.1, in Gaussian basis sets with density fitting. Elements beyond Kr have scalar-relativistic core potentials, and lighter ones no relativity.", "search": "The learned potential OrbMol-v2 searched each molecule's shapes, conformers and spins. It sought the path from random guesses with the bonds half made, and by drawing the free molecules together, and followed each saddle down on both sides. Isomers of one complex are taken to interconvert freely.", "structures": "The lowest few forms of each molecule and the lowest path's saddles were relaxed in ωB97X-D3(BJ), in def2-TZVP with def2-SVP on C and H. So were that path's intermediates, and the reactants' complex and the deepest one where the potential binds them by over 34 kJ/mol, in one whole spin. That functional also gave the harmonic vibrations (by finite differences), the dipoles, the Mayer bond orders and the Hirshfeld charges, whose free atoms are spherical, spin-restricted Hartree–Fock ones.", "energies": "Single points on those structures in def2-TZVPD, with no counterpoise correction. ωB97M-V is the main method, and each molecule has the spin that is lowest in it. Open shells are unrestricted, and so is a singlet saddle, pair's complex or molecule with a partly filled d shell, where ωB97X-D3(BJ) finds that lower. Those states were tested for stability only in that functional, from which the others start. The d⁰ molecules of Cr, Ru and Os were tested too, unless a doubt says otherwise, but are taken as open shells only where all four functionals prefer that by 8 kJ/mol or more, since exact exchange favours it. Other singlet molecules are restricted and untested. r²SCAN has no exact exchange, and usually puts barriers too low. Spin–orbit coupling is left out, but for the levels of free O, OH and halogen atoms, which are from separate first-order PBE0 runs in our DFT code.", "thermal_terms": "Ideal gases at 1 bar, of rigid rotors with unscaled harmonic vibrations, each in one conformer. The entropy of modes under about 100 cm⁻¹ is damped by Grimme's formula. All the methods share these terms.", "rates": "Transition-state theory from the free reactants over each saddle, with Eckart's tunnelling. That is in series with their meeting, as hard spheres 5 Å across, and with the products' parting, by detailed balance with such a meeting (or for a single product, with its falling apart at kT/h). They're forward rates, in the limit of high pressure, with any complex in a steady state. An error of 10 kJ/mol changes one eightfold at 300 °C. The shared entropies' error can be tenfold too, and isn't in the spread."}, "known_errors": ["Against measurements on small molecules, ωB97M-V missed three of our five marks. Its reaction enthalpies are off by 7 kJ/mol on average (8%) in 27 cases with no transition metal, which passed, and by 20 (24%) in 14 with one, which missed. Its 16 rates of abstraction are off threefold on average, which passed. Its 12 other rates are off twentyfold, and their changes between like cases by 106%, which missed. The worst are its only two of transition metals: Ti(NMe2)4 with NH3 is ten million times too slow, for no known reason, and Fe(CO)4 with H2, which changes spin, 20,000 times too fast. Its 20 activation energies are off by 7 kJ/mol (42%), which missed. In that order CCSD(T), which lacks that Ti case, is off by 6%, 16%, elevenfold, eightfold and 21%. Four more cases have no calculated rate. Nearly all the rates are of silanes and germanes, and none is of Mo, W, Ru, Rh or Ir, nor of an exchange between centres, a silylation, an addition to an oxo or a transfer of O.", "In 47 random cases with a rate, most of them small, a separate search from other random starts gave one over ten times higher in 1 (2%), by 300,000 times, and over ten times lower in 2.", "DFT refines only the potential's lowest saddle for a stage, unless that fails. ", "No site's model was checked against a measurement on a surface. So a small difference between two sites may be chance."], "molecules": {"Si(CH3)2(N(CH3)2)2": {"spin": "singlet", "reacting_bonds": ["Si–N 1.73 Å, order 1.09"], "charges_e": ["Si +0.43"], "dipole_D": 0.1, "symmetry_number": 2}, "C6H5OH": {"spin": "singlet", "reacting_bonds": ["H–O 0.96 Å, order 0.96"], "dipole_D": 1.35, "symmetry_number": 1}, "Si(CH3)2(OC6H5)(N(CH3)2)": {"spin": "singlet", "reacting_bonds": ["Si–O 1.68 Å, order 1.08"], "charges_e": ["Si +0.46"], "dipole_D": 1.4, "symmetry_number": 1}, "HN(CH3)2": {"spin": "singlet", "reacting_bonds": ["H–N 1.01 Å, order 0.98"], "dipole_D": 1.07, "symmetry_number": 1}}, "reaction_enthalpy_at_298_K_kJ_mol": {"ωB97M-V": -51.5, "PW6B95-D3(BJ)": -51.2, "PBE0-D3(BJ)": -46.6, "r²SCAN-D4": -50.1, "range": "4.9 kJ/mol, 10% of their mean size", "signs": "agree"}, "of_which_zero_point_kJ_mol": 2.5, "reaction_entropy_at_298_K_J_mol_K": -4.9, "ωB97M-V_reaction_free_energy_at_1_bar_kJ_mol": {"100 °C": -49.4, "200 °C": -48.4, "300 °C": -47.3, "400 °C": -46.0}, "paths": [{"whole_spin": "singlet", "tries": 208, "path": "The lowest found. A lower one may exist.", "stages": [{"saddle_between": "the reactants' complex and the products' complex, by descents on the potential, whose saddle is like this one", "imaginary_mode_cm-1": "75i", "enthalpy_over_the_free_reactants_at_298_K_kJ_mol": {"ωB97M-V": 44.3, "PW6B95-D3(BJ)": 45.3, "PBE0-D3(BJ)": 45.7, "r²SCAN-D4": 42.3, "range": "3.4 kJ/mol, 8% of their mean size", "signs": "agree"}, "of_which_zero_point_kJ_mol": 10.2, "entropy_at_298_K_J_mol_K": -206.3, "parting": ["Si–N 1.91 Å, order 0.72", "H–O 1.60 Å, order 0.16"], "forming": ["Si–O 2.42 Å, order 0.25", "H–N 1.05 Å, order 0.83"], "charge_on_the_first_reactants_atoms_e": 0.36, "structure_Å": "C 0.00 0.00 0.00; H -0.59 0.56 -0.73; H -0.65 -0.30 0.83; H 0.41 -0.90 -0.49; N 1.09 0.84 0.51; C 1.91 0.14 1.52; H 1.32 0.00 2.44; H 2.21 -0.84 1.14; H 2.80 0.74 1.73; Si 0.53 2.58 1.07; C 1.67 3.44 2.26; H 2.16 4.26 1.72; H 1.10 3.85 3.11; H 2.47 2.79 2.65; C -0.14 3.53 -0.39; H -0.34 2.88 -1.26; H 0.61 4.26 -0.71; H -1.07 4.06 -0.13; N -0.87 2.14 2.02; C -2.21 1.97 1.49; H -2.55 0.92 1.55; H -2.94 2.58 2.06; H -2.27 2.28 0.44; C -0.77 1.69 3.39; H -1.00 0.61 3.50; H 0.24 1.86 3.79; H -1.48 2.24 4.04; O 2.55 2.56 -0.26; H 1.75 1.18 -0.24; C 3.15 3.56 -0.89; C 4.12 4.36 -0.24; H 4.39 4.11 0.79; C 4.73 5.42 -0.89; H 5.48 6.02 -0.36; C 4.41 5.73 -2.22; H 4.90 6.57 -2.73; C 3.46 4.95 -2.88; H 3.20 5.17 -3.92; C 2.84 3.88 -2.23; H 2.10 3.27 -2.76"}], "lowest_complexes_found": [{"what": "the reactants' complex", "enthalpy_over_the_free_reactants_at_298_K_kJ_mol": {"ωB97M-V": -39.6, "PW6B95-D3(BJ)": -34.5, "PBE0-D3(BJ)": -40.7, "r²SCAN-D4": -41.4, "range": "6.9 kJ/mol, 18% of their mean size", "signs": "agree"}, "entropy_at_298_K_J_mol_K": -173.6, "parting": ["Si–N 1.77 Å, order 0.92", "H–O 0.99 Å, order 0.90"], "forming": ["Si–O 3.58 Å, order 0.04", "H–N 1.82 Å, order 0.07"], "charge_on_the_first_reactants_atoms_e": 0.1}]}], "rates": {"°C": [100, 200, 300, 400], "log10_rate_constant_cm3_per_molecule_and_s": {"ωB97M-V": [-23.5, -22.0, -21.1, -20.4], "PW6B95-D3(BJ)": [-23.6, -22.2, -21.2, -20.5], "PBE0-D3(BJ)": [-23.7, -22.2, -21.2, -20.5], "r²SCAN-D4": [-23.2, -21.8, -20.9, -20.3], "range": [0.5, 0.4, 0.3, 0.2]}, "ωB97M-V_log10_chance_per_collision": [-13.9, -12.6, -11.7, -11.0], "ωB97M-V_limited_at_300_°C_by": "a saddle", "ωB97M-V_tunnelling_factor_at_the_highest_saddle": [1.0, 1.0, 1.0, 1.0]}, "doubts": ["Some of these results are doubtful; see the notes after them."], "notes_on_the_results": {"doubts": ["On the potential the singlet saddle's descent towards the products stops in a strained form, about 76 kJ/mol over them. The way between the two wasn't sought, so the barrier may be higher."]}, "run_times": ["search over shapes, conformers and spins, with the learned potential OrbMol-v2, 2 runs (27 to 30 atoms): 131 to 154 s each on 16 vCPUs (AMD EPYC).", "ωB97X-D3(BJ) relaxations and vibrations, and single points in four functionals, in PySCF (27 atoms): 2,065 s on 8 vCPUs (AMD EPYC).", "search over shapes, conformers and spins, with the learned potential OrbMol-v2, 2 runs (10 to 13 atoms): 25 to 37 s each on 4 vCPUs (AMD EPYC).", "ωB97X-D3(BJ) relaxations and vibrations, and single points in four functionals, in PySCF, 2 runs (10 to 13 atoms): 95 to 454 s each on 4 vCPUs (AMD EPYC, Intel Xeon).", "ωB97X-D3(BJ) relaxations and vibrations, and single points in four functionals, in PySCF (30 atoms): 2,903 s on 16 vCPUs (Intel Xeon).", "search for a reaction's path, with the learned potential OrbMol-v2, 2 runs (40 atoms): 1,587 to 4,400 s each on 16 vCPUs (AMD EPYC, Intel Xeon).", "ωB97X-D3(BJ) saddle search and vibrations, and single points in four functionals, in PySCF (40 atoms): 7,371 s on 16 vCPUs (AMD EPYC).", "ωB97X-D3(BJ) relaxation of a complex, its vibrations, and single points in four functionals, in PySCF (40 atoms): 7,543 s on 16 vCPUs (AMD EPYC)."]}